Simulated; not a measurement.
{"material": "Cmce LaOS(201) on P4/nmm SrHCl(001)", "family": "junctions of semiconductors and insulators", "design": {"substrate": "SrHCl", "film": "LaOS", "fit": 1}, "method": "One abrupt interface between two stoichiometric slabs in vacuum, at 0 K, with the film strained to the substrate. Indices are on the axes of each space group's standard setting. Each crystal was relaxed beforehand in r²SCAN+rVV10 in VASP. The learned potential PET-MAD ranked its faces and endings, and with D3 chose the arrangement, and but for magnetic metals and some other magnets set the film's thinning and inner displacements and each slab's far face, which DFT holds as they are. r²SCAN+rVV10 in our DFT code (PAW, 480 eV, dipole correction) relaxed up to 6 Å on each side of the interface, and the same atoms of each slab alone, for up to three pairs of endings. The values are those of the pair with the highest work of separation less the cost of its two cuts, which is the potential's less what the bare slabs gain in DFT. Band edges are those of the unstrained bulk crystals in HSE06, plus any spin–orbit shift from r²SCAN in VASP, lined up by the atoms' potentials in each slab's middle, and followed to the interface along any field there.", "check_against_measurements": {"summary": "The valence offsets were compared with published measurements on 103 pairs, whatever face was measured, and the conduction offsets on 40, many of them derived from measured gaps. They were 0.91 and 0.93 eV off (root mean square). Half of the valence offsets were within 0.38 eV, but 19 missed by over 1 eV, and the worst by 3.9 eV. Sorted afterwards, those with a face that is said to be made neutral by a partly filled plane, or with a warning of a field, did no better than predicting no change, and those with a gap of over 6 eV were about 1.2 eV off. The work and the dipole are unchecked. About a fifth of the library was added after this comparison: most of its magnets, ordered alloys and semimetals, every crystal of over 24 atoms, and those with Pr, Nd or a noble gas.", "properties": {"valence offset": {"bar": "missed, with a mean error in a change of 0.92 eV, against a bar of 0.35 and 1.76 for predicting no change", "least_change_taken_as_resolved": "0.95 eV"}, "conduction offset": {"bar": "missed, with a mean error in a change of 0.70 eV, against a bar of 0.35 and 1.42 for predicting no change", "least_change_taken_as_resolved": "0.95 eV"}}}, "known_limit": "Our DFT code often warns that a k-mesh, which is shifted off Γ, lacks the crystal's symmetry. For 107 bulk crystals with that warning, the HSE06 gaps were within 0.1 eV of VASP's. Its effect on the slabs is untested.", "warnings": ["Nothing tests how far the two crystals would react in time, or whether this interface could be grown. Other faces, endings or oxygen contents can give very different values."], "caution": "Some of these results are doubtful; see the notes after them.", "substrate": {"formula": "SrHCl", "space_group": "P4/nmm", "lattice_lengths_A": [4.085, 4.085, 6.942], "face": "(001)", "cells_in_the_ending": 1, "outer_planes_before_relaxing": "Cl, Sr at 1.0 Å, H₂ at 2.4 Å", "on_the_relaxed_bare_face": "each element's outermost atom lies at a depth of 0.0 Å for Cl, 1.1 Å for Sr and 2.5 Å for H", "hse06_gap_eV": 5.04, "r2scan_rvv10_gap_without_spin_orbit_coupling_eV": 4.34, "spin_orbit_coupling_included": true, "bare_ionisation_energy_eV": 6.92, "bare_electron_affinity_eV": 1.88}, "film": {"formula": "LaOS", "space_group": "Cmce", "lattice_lengths_A": [13.189, 5.927, 5.923], "face": "(201)", "cells_in_the_ending": 1, "outer_planes_before_relaxing": "O, LaS at 0.4 Å, LaS at 1.8 Å, O₂ at 2.2 Å (the cut goes through a plane of O₂, and leaves it partly filled, with O)", "on_the_relaxed_bare_face": "each element's outermost atom lies at a depth of 0.0 Å for S, 0.0 Å for O and 0.4 Å for La", "note": "The lattice lengths are the unstrained crystal's, and the bare levels the strained film's.", "hse06_gap_eV": 2.51, "r2scan_rvv10_gap_without_spin_orbit_coupling_eV": 1.82, "spin_orbit_coupling_included": true, "bare_ionisation_energy_eV": 4.69, "bare_electron_affinity_eV": 2.18}, "fit": "1 cell of LaOS(201) on 3 of SrHCl(001), with [010] along [110], in 50.1 Å² and 108 atoms; the film is strained by −2.2% and −2.5% in the plane and +2.6% along its normal", "values": {"valence_offset_eV": 1.85, "conduction_offset_eV": -0.67, "work_of_separation_J_per_m2": 0.53, "shortest_distance_across_A": 2.6, "interface_dipole_eV": -0.38, "alignment": "straddling (type I), with the lower conduction edge in LaOS and the higher valence edge in LaOS"}, "standard_errors": {}, "definitions": {"valence_offset_eV": "The film's valence edge less the substrate's.", "conduction_offset_eV": "The film's conduction edge less the substrate's.", "work_of_separation_J_per_m2": "The energy to part the interface into two relaxed slabs, with the film still strained.", "shortest_distance_across_A": "The shortest distance between an atom of the substrate and one of the film.", "interface_dipole_eV": "How far joining raises the film's levels against the substrate's, from where a common vacuum level puts them."}, "search": ["the learned potential PET-MAD, with D3's dispersion, relaxed 32 placings, and has a work of separation of 0.56 J/m² for this one", "SrHCl ends, before relaxing and in one cell of its face, in Cl, Sr at 1.0 Å, H₂ at 2.4 Å", "LaOS ends, before relaxing and in one cell of its face, in O, LaS at 0.4 Å, LaS at 1.8 Å, O₂ at 2.2 Å (the cut goes through a plane of O₂, and leaves it partly filled, with O)"], "other_endings": [], "bonding": "shortest distance across 2.60 Å (O–Sr, the film's atom first); contacts within 1.17 times their covalent radii and 0.7 Å of both atoms' shortest: O–Sr 2.0 per nm² at 2.60 Å, La–Cl 6.0 per nm² at 2.95–3.49 Å, S–Sr 2.0 per nm² at 3.14 Å", "structure": {"cell_A": [[4.085, 4.085, 0.0], [-8.169, 4.085, 0.0], [0.0, 0.0, 56.0]], "symbols": "Cl Sr H H Sr Cl Cl Sr H H Sr Cl Cl Sr H H Sr Cl Cl Sr H H Sr Cl Cl Sr H H Sr Cl Cl Sr H H Sr Cl Cl Sr H H Sr Cl Cl Sr H H Sr Cl Cl Sr H H Sr Cl O La S S La O O La S S La O O La S S La O O La S S La O O La S S La O O La S S La O O La S S La O O La S S La O O La S S La O", "substrate_atoms": 54, "positions_from_the_learned_potential_A": [[-2.04, 4.09, 7.54], [-4.08, 6.13, 8.66], [-4.08, 4.09, 10.06], [-2.04, 6.13, 10.06], [-2.04, 4.09, 11.45], [-4.08, 6.13, 12.51], [-2.04, 4.08, 14.56], [-4.08, 6.13, 15.6], [-4.08, 4.08, 17.01], [-2.04, 6.13, 17.01], [-2.04, 4.08, 18.41], [-4.08, 6.13, 19.45], [-2.04, 4.08, 21.51], [-4.11, 6.17, 22.59], [-4.14, 4.16, 23.91], [-2.1, 6.15, 23.88], [-2.04, 4.06, 25.01], [-3.7, 5.92, 26.74], [-6.12, 4.09, 7.54], [0.0, 2.05, 8.66], [0.0, 0.0, 10.06], [2.04, 2.04, 10.06], [-6.13, 4.09, 11.45], [-0.0, 2.04, 12.51], [-6.13, 4.08, 14.56], [-0.0, 2.04, 15.6], [0.0, 0.0, 17.01], [2.04, 2.04, 17.01], [-6.13, 4.08, 18.41], [-0.0, 2.04, 19.45], [-6.13, 4.08, 21.51], [0.06, 1.98, 22.6], [-4.06, 8.14, 24.11], [-6.08, 6.13, 24.11], [-6.11, 4.18, 25.76], [-0.16, 2.19, 26.37], [2.04, 4.09, 7.54], [-4.08, 2.05, 8.66], [0.0, 4.09, 10.06], [-2.04, 2.04, 10.06], [2.04, 4.09, 11.45], [-0.0, 6.13, 12.51], [2.04, 4.08, 14.56], [-0.0, 6.13, 15.6], [-0.0, 4.08, 17.01], [-2.04, 2.04, 17.01], [2.04, 4.08, 18.41], [-0.0, 6.13, 19.45], [2.04, 4.08, 21.51], [-4.12, 2.07, 22.55], [0.05, 4.05, 23.83], [-2.03, 1.99, 23.83], [2.02, 4.11, 25.41], [-4.11, 2.05, 25.93], [-3.86, 6.81, 48.42], [2.18, 2.73, 47.98], [-0.67, 3.41, 48.46], [0.09, 4.63, 46.93], [-2.71, 7.14, 46.63], [3.22, 3.52, 46.08], [1.26, 1.37, 46.34], [-1.14, 1.82, 45.88], [-2.83, 4.27, 45.68], [-4.53, 3.84, 44.52], [2.12, 2.47, 44.28], [1.79, 4.86, 44.01], [-0.19, 2.71, 43.94], [-0.56, 5.03, 43.62], [-3.16, 6.61, 43.43], [-6.91, 4.26, 42.29], [-1.34, 1.73, 42.06], [-3.69, 1.99, 41.72], [-1.64, 4.04, 41.72], [-3.96, 4.36, 41.37], [2.61, 2.88, 41.17], [0.92, 2.53, 40.0], [-0.67, 5.14, 39.8], [-5.02, 3.42, 39.46], [-2.99, 5.45, 39.46], [-3.29, 7.76, 39.11], [-1.81, 1.16, 38.88], [-1.48, 2.91, 37.77], [-4.08, 4.46, 37.54], [-6.43, 4.73, 37.19], [-4.38, 6.78, 37.2], [1.47, 3.01, 36.85], [-0.12, 5.62, 36.65], [-1.81, 5.27, 35.48], [-7.49, 3.79, 35.28], [0.41, 2.07, 34.94], [2.45, 4.1, 34.94], [-1.94, 2.33, 34.59], [-4.54, 3.89, 34.36], [-4.22, 5.6, 33.17], [1.38, 3.14, 33.02], [-1.01, 3.37, 32.65], [1.03, 5.45, 32.72], [-1.32, 5.71, 32.38], [-6.91, 4.32, 32.08], [3.62, 3.86, 30.97], [-2.05, 2.35, 30.81], [-2.48, 4.77, 30.28], [-4.38, 2.67, 30.51], [-4.86, 4.98, 29.99], [0.8, 3.28, 29.78], [1.61, 4.65, 28.42], [-1.14, 5.72, 28.66], [-5.59, 3.8, 28.21]], "relaxed_positions_A": [[-2.04, 4.09, 7.54], [-4.08, 6.13, 8.66], [-4.08, 4.09, 10.06], [-2.04, 6.13, 10.06], [-2.04, 4.09, 11.45], [-4.08, 6.13, 12.51], [-2.04, 4.08, 14.56], [-4.08, 6.13, 15.6], [-4.08, 4.08, 17.01], [-2.04, 6.13, 17.01], [-2.04, 4.08, 18.41], [-4.08, 6.13, 19.45], [-2.04, 4.08, 21.51], [-4.11, 6.16, 22.54], [-4.15, 4.16, 23.91], [-2.1, 6.18, 23.89], [-2.04, 4.06, 24.99], [-3.69, 5.89, 26.79], [-6.12, 4.09, 7.54], [0.0, 2.05, 8.66], [0.0, 0.0, 10.06], [2.04, 2.04, 10.06], [-6.13, 4.09, 11.45], [0.0, 2.04, 12.51], [-6.13, 4.08, 14.56], [0.0, 2.04, 15.6], [0.0, 0.0, 17.01], [2.04, 2.04, 17.01], [-6.13, 4.08, 18.41], [0.0, 2.04, 19.45], [-6.13, 4.08, 21.51], [0.05, 1.99, 22.55], [-4.06, 8.14, 24.09], [-6.08, 6.12, 24.09], [-6.12, 4.16, 25.69], [-0.17, 2.2, 26.41], [2.04, 4.09, 7.54], [-4.08, 2.05, 8.66], [0.0, 4.09, 10.06], [-2.04, 2.04, 10.06], [2.04, 4.09, 11.45], [0.0, 6.13, 12.51], [2.04, 4.08, 14.56], [0.0, 6.13, 15.6], [0.0, 4.08, 17.01], [-2.04, 2.04, 17.01], [2.04, 4.08, 18.41], [0.0, 6.13, 19.45], [2.04, 4.08, 21.51], [-4.12, 2.07, 22.52], [0.05, 4.05, 23.82], [-2.02, 1.98, 23.82], [2.02, 4.11, 25.37], [-4.08, 2.05, 25.94], [-3.86, 6.82, 48.44], [2.18, 2.73, 48.0], [-0.68, 3.41, 48.48], [0.09, 4.63, 46.95], [-2.72, 7.14, 46.65], [3.21, 3.52, 46.1], [1.26, 1.38, 46.36], [-1.14, 1.82, 45.9], [-2.84, 4.27, 45.7], [-4.53, 3.84, 44.54], [2.12, 2.48, 44.3], [1.78, 4.86, 44.04], [-0.19, 2.71, 43.96], [-0.56, 5.03, 43.64], [-3.16, 6.61, 43.45], [-6.91, 4.26, 42.31], [-1.35, 1.73, 42.08], [-3.7, 1.99, 41.74], [-1.65, 4.05, 41.74], [-3.97, 4.36, 41.39], [2.61, 2.88, 41.19], [0.92, 2.53, 40.02], [-0.67, 5.14, 39.82], [-5.02, 3.42, 39.48], [-2.99, 5.45, 39.48], [-3.29, 7.77, 39.13], [-1.81, 1.16, 38.9], [-1.48, 2.91, 37.79], [-4.08, 4.47, 37.56], [-6.43, 4.73, 37.21], [-4.38, 6.78, 37.22], [1.47, 3.01, 36.87], [-0.13, 5.62, 36.67], [-1.82, 5.27, 35.5], [-7.49, 3.79, 35.3], [0.41, 2.07, 34.96], [2.44, 4.1, 34.96], [-1.94, 2.33, 34.61], [-4.55, 3.89, 34.38], [-4.23, 5.59, 33.19], [1.37, 3.14, 33.03], [-1.02, 3.38, 32.67], [1.02, 5.46, 32.74], [-1.32, 5.71, 32.35], [-6.91, 4.33, 32.08], [3.61, 3.84, 31.0], [-2.06, 2.36, 30.81], [-2.48, 4.77, 30.27], [-4.38, 2.67, 30.5], [-4.87, 4.97, 29.95], [0.8, 3.28, 29.81], [1.61, 4.63, 28.43], [-1.14, 5.72, 28.63], [-5.58, 3.79, 28.21]], "largest_force_eV_per_A": 0.043}, "notes_on_the_results": {"warnings": ["LaOS's bare levels, and so the dipole, are those of its partly filled plane, and may be far from a real surface's. So may the line-up, where the crystals hardly bond."]}, "run_times": ["structure search with the learned potential PET-MAD and D3 (108 atoms): 140 s on 16 vCPUs (AMD EPYC).", "r²SCAN+rVV10 potentials and edges of a bulk crystal in our DFT code, 2 runs (6 to 12 atoms): 6 to 8 s each on 16 vCPUs (AMD EPYC).", "HSE06 band edges of a bulk crystal in our DFT code, 2 runs (6 to 12 atoms): 12 to 14 s each on 16 vCPUs (AMD EPYC, Intel Xeon).", "r²SCAN+rVV10 relaxation of a slab in our DFT code, 3 runs (54 to 108 atoms): 78 to 266 s each on 16 vCPUs (Intel Xeon).", "r²SCAN+rVV10 single point of a slab in our DFT code, 3 runs (54 to 108 atoms): 19 to 121 s each on 16 vCPUs (AMD EPYC)."]}